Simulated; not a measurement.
{"formula": "Ga6Ge5", "space_group": "R-3c", "property": "orbital make-up of the electronic states", "method": {"name": "r²SCAN, with Löwdin's projections of the states", "program": "our DFT code", "known_error": "In our tests on 61 crystals, our DFT code and VASP agreed within 0.05 eV on a centre and 1 point on a share nine times in ten, but another choice of orbitals often changes a share by 10 to 60% of itself, and typically moves a centre by 0.1 eV, or by 0.3 for an early metal's d and 0.7 for a metal's p."}, "notes": ["Our DFT code projects the states on free atoms' orbitals, made orthogonal by Löwdin's method, and our own script averages over energy, so counts and shares are approximate.", "A shell's centre is the mean energy of the middle 80% of its filled states, over all its element's atoms, and its marks are the means around their 10% and 90% points. Its count includes its share of the bonds, so a formally empty shell has one too.", "Energies are from the Fermi level, and states are counted down to −17 eV. A shell may have gaps between its marks, so its centre is a mean and needn't be a level. Weight in a distant band can pull a mark far out, and the centre too.", "Densities of states are of both spins, and are converged to about 5%, except beside narrow peaks and in dips. Those at the Fermi level are averaged over about 0.1 eV, so beside a steep edge they take in its tail.", "The rest of the states lies in shells that aren't named, such as most elements' outer s, or in no orbital, as between the atoms."], "caution": "The crystal's structure or ground state is in some doubt; see the notes after the results.", "values": {"filled_shells": {"Ga 4s": {"electrons_per_atom": 1.1, "centre_eV": -6.25, "lower_mark_eV": -10.7, "upper_mark_eV": -2.1}, "Ga 4p": {"electrons_per_atom": 1.8, "centre_eV": -4.33, "lower_mark_eV": -10.2, "upper_mark_eV": -0.9}, "Ge 4s": {"electrons_per_atom": 1.3, "centre_eV": -8.45, "lower_mark_eV": -11.2, "upper_mark_eV": -3.6}, "Ge 4p": {"electrons_per_atom": 2.8, "centre_eV": -3.13, "lower_mark_eV": -7.7, "upper_mark_eV": -0.8}}, "states_at_the_fermi_level_per_eV_per_atom": 0.003, "mean_states_per_eV_per_atom_in_ranges_from_the_fermi_level": {"−1.5 to 0 eV": 0.42, "−0.3 to 0 eV": 0.095, "0 to 0.3 eV": 0.001, "0 to 1.5 eV": 0.23}, "shares_at_the_fermi_level_percent": {"Ge 4p": 59, "Ga 4p": 34, "Ga 4s": 4, "Ge 4s": 1, "the rest": 1}, "states_at_the_fermi_level_per_eV_per_atom_of_its_element": {"Ga 4s": 0.0, "Ga 4p": 0.002, "Ge 4s": 0.0, "Ge 4p": 0.004}}, "structure": {"cell": {"a": 11.496, "c": 11.593}, "sites": [["Ga", "36f", 0.0787, 0.2393, 0.4061], ["Ge", "12c", 0, 0, 0.1442], ["Ge", "18e", 0.3564, 0, 0.25]], "relaxed_in": "r²SCAN", "starting_structure": "a guess, made by putting other elements into another crystal's structure, and relaxing or resizing it with learned potentials"}, "ground_state": {"method": "r²SCAN", "program": "our DFT code", "energy_above_hull_meV_per_atom": 70, "magnetic_order": "none"}, "notes_on_the_results": {"notes": ["Within 1.5 eV of the Fermi level the density of states, per eV and atom and averaged over about 0.1 eV, is highest (0.62) at −1.00 eV. Unaveraged, it is under 0.002, as in a gap or a very light band, from about −0.01 to +0.29 eV.", "The remaining notes are on the crystal's structure and ground state.", "The ground state's bands, in r²SCAN, touch or overlap only slightly, and that functional can close a real gap."]}, "run_times": {"this_property": ["Our DFT code, r²SCAN single point with density of states (22 atoms, 4×4×4 k-mesh, 9×9×9 k-mesh for the density of states): 53 s on 16 vCPUs (AMD EPYC)."]}}